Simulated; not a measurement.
{"series": "Wet etching by water, helped by ethylenediamine, with 3 further water molecules: Ge(SiH₃)–SiH₃, with H or OH on the centre", "what_changes": "the number of OH groups on the centre", "about": "These values are gathered from the members' own records, and the series may have further members that aren't given here. A pair of members is compared in the methods that have both. The methods disagree on it if two put it in opposite orders, each by more than any stated margin, and it's otherwise too close to tell if one is within that margin. Signs are counted likewise. A percentage is null where the mean size is within the margin. Agreement between methods doesn't show that they're right.", "quantities": [{"quantity": "the free-energy barrier at 25 °C, in kJ/mol, as the largest rise from the separate reactants, their complex or an intermediate", "methods_and_checks": ["Each cluster is a free molecule, whose name gives the bond that breaks after a dash, or as atoms 1 and 2 of its SMILES, and one step's rate isn't a film's etch rate. The functionals' values are def2-TZVPD single points by PySCF 2.15.1, in SMD water unless another continuum is named, on B3LYP-D4's structures, which a learned potential proposed, and with B3LYP-D4's vibrations. Any CCSD(T) is Psi4 1.11's DLPNO, with MP2's correction to the basis limit and ωB97M-V's solvation. The separate reactants are the cluster alone, and the etchant with its waters, each at 1 mol/L but for water, which is pure. Every method's barrier is along the path whose top is the lowest found by ωB97M-V, though it may start from a minimum beside that path, and every method's highest free energy is on that same path, which needn't be the lowest by the other methods. These calculations missed their check against measurements. ωB97M-V's barriers are 13 kJ/mol (17%) off on average for molecules in water, and order 49 of 53 clearly different pairs rightly, but its differences are about as far off as the measured ones are large. Against films' etch rates it's 27 kJ/mol (30%) off for Si, Ge and their compounds, and 44 (54%) too low for metals' oxides. It orders only 24 of 35 clear pairs of films rightly, and wrongly makes nitride faster than silica in dilute HF, and Ge slower than Si in H₂O₂.", "Water's own path also runs in such a bath, so a barrier above water's doesn't mean that this etchant slows the step."], "members": [{"member": "GeH₂(SiH₃)–SiH₃", "note": "Direct. Its record lists a doubt.", "ωB97M-V": 141.0, "PBE0-D3(BJ)": 140.9, "r²SCAN-D4": 143.2, "LC-ωPBE-D3(BJ)": 150.5, "ωB97M-V in C-PCM": 149.2}, {"member": "Ge(SiH₃)(OH)₂–SiH₃", "note": "Associative.", "ωB97M-V": 93.7, "PBE0-D3(BJ)": 89.7, "r²SCAN-D4": 90.9, "LC-ωPBE-D3(BJ)": 103.2, "ωB97M-V in C-PCM": 90.9}], "agreement": {"margin": 4.0, "all methods": {"on_each_member's_sign": {"agree": 2, "disagree": 0}, "on_each_pair's_order": {"agree": 1, "disagree": 0}}, "PBE0-D3(BJ) against ωB97M-V": {"on_each_member's_sign": {"agree": 2, "disagree": 0}, "on_each_pair's_order": {"agree": 1, "disagree": 0}, "mean_difference": -2.05, "mean_absolute_difference_as_percent_of_the_mean_size": 1.7, "mean_absolute_difference_in_changes_between_members_as_percent_of_their_mean_size": 8.2}, "r²SCAN-D4 against ωB97M-V": {"on_each_member's_sign": {"agree": 2, "disagree": 0}, "on_each_pair's_order": {"agree": 1, "disagree": 0}, "mean_difference": -0.3, "mean_absolute_difference_as_percent_of_the_mean_size": 2.1, "mean_absolute_difference_in_changes_between_members_as_percent_of_their_mean_size": 10.6}, "LC-ωPBE-D3(BJ) against ωB97M-V": {"on_each_member's_sign": {"agree": 2, "disagree": 0}, "on_each_pair's_order": {"agree": 1, "disagree": 0}, "mean_difference": 9.5, "mean_absolute_difference_as_percent_of_the_mean_size": 8.1, "mean_absolute_difference_in_changes_between_members_as_percent_of_their_mean_size": 0.0}, "ωB97M-V in C-PCM against ωB97M-V": {"on_each_member's_sign": {"agree": 2, "disagree": 0}, "on_each_pair's_order": {"agree": 1, "disagree": 0}, "mean_difference": 2.7, "mean_absolute_difference_as_percent_of_the_mean_size": 4.7, "mean_absolute_difference_in_changes_between_members_as_percent_of_their_mean_size": 23.3}}}, {"quantity": "the path's highest free energy above the separate reactants at 25 °C, in kJ/mol", "methods_and_checks": ["Each cluster is a free molecule, whose name gives the bond that breaks after a dash, or as atoms 1 and 2 of its SMILES, and one step's rate isn't a film's etch rate. The functionals' values are def2-TZVPD single points by PySCF 2.15.1, in SMD water unless another continuum is named, on B3LYP-D4's structures, which a learned potential proposed, and with B3LYP-D4's vibrations. Any CCSD(T) is Psi4 1.11's DLPNO, with MP2's correction to the basis limit and ωB97M-V's solvation. The separate reactants are the cluster alone, and the etchant with its waters, each at 1 mol/L but for water, which is pure. Every method's barrier is along the path whose top is the lowest found by ωB97M-V, though it may start from a minimum beside that path, and every method's highest free energy is on that same path, which needn't be the lowest by the other methods. These calculations missed their check against measurements. ωB97M-V's barriers are 13 kJ/mol (17%) off on average for molecules in water, and order 49 of 53 clearly different pairs rightly, but its differences are about as far off as the measured ones are large. Against films' etch rates it's 27 kJ/mol (30%) off for Si, Ge and their compounds, and 44 (54%) too low for metals' oxides. It orders only 24 of 35 clear pairs of films rightly, and wrongly makes nitride faster than silica in dilute HF, and Ge slower than Si in H₂O₂.", "Water's own path also runs in such a bath, so a barrier above water's doesn't mean that this etchant slows the step."], "members": [{"member": "GeH₂(SiH₃)–SiH₃", "ωB97M-V": 141.0, "PBE0-D3(BJ)": 140.9, "r²SCAN-D4": 143.2, "LC-ωPBE-D3(BJ)": 150.5, "ωB97M-V in C-PCM": 149.2}, {"member": "Ge(SiH₃)(OH)₂–SiH₃", "ωB97M-V": 93.7, "PBE0-D3(BJ)": 89.7, "r²SCAN-D4": 90.9, "LC-ωPBE-D3(BJ)": 103.2, "ωB97M-V in C-PCM": 90.9}], "agreement": {"margin": 4.0, "all methods": {"on_each_member's_sign": {"agree": 2, "disagree": 0}, "on_each_pair's_order": {"agree": 1, "disagree": 0}}, "PBE0-D3(BJ) against ωB97M-V": {"on_each_member's_sign": {"agree": 2, "disagree": 0}, "on_each_pair's_order": {"agree": 1, "disagree": 0}, "mean_difference": -2.05, "mean_absolute_difference_as_percent_of_the_mean_size": 1.7, "mean_absolute_difference_in_changes_between_members_as_percent_of_their_mean_size": 8.2}, "r²SCAN-D4 against ωB97M-V": {"on_each_member's_sign": {"agree": 2, "disagree": 0}, "on_each_pair's_order": {"agree": 1, "disagree": 0}, "mean_difference": -0.3, "mean_absolute_difference_as_percent_of_the_mean_size": 2.1, "mean_absolute_difference_in_changes_between_members_as_percent_of_their_mean_size": 10.6}, "LC-ωPBE-D3(BJ) against ωB97M-V": {"on_each_member's_sign": {"agree": 2, "disagree": 0}, "on_each_pair's_order": {"agree": 1, "disagree": 0}, "mean_difference": 9.5, "mean_absolute_difference_as_percent_of_the_mean_size": 8.1, "mean_absolute_difference_in_changes_between_members_as_percent_of_their_mean_size": 0.0}, "ωB97M-V in C-PCM against ωB97M-V": {"on_each_member's_sign": {"agree": 2, "disagree": 0}, "on_each_pair's_order": {"agree": 1, "disagree": 0}, "mean_difference": 2.7, "mean_absolute_difference_as_percent_of_the_mean_size": 4.7, "mean_absolute_difference_in_changes_between_members_as_percent_of_their_mean_size": 23.3}}}]}